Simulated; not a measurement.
{"series": "Ordered monolayers: R = butyl; Ge–H* + R–CH=CH₂ → Ge–CH₂CH₂R*", "what_changes": "the face", "about": "These values are gathered from the members' own records, and the series may have further members that aren't given here. A pair of members is compared in the methods that have both. The methods disagree on it if two put it in opposite orders, each by more than any stated margin, and it's otherwise too close to tell if one is within that margin. Signs are counted likewise. A percentage is null where the mean size is within the margin. Agreement between methods doesn't show that they're right.", "quantities": [{"quantity": "the energy of the equation, per molecule, in eV", "methods_and_checks": ["Plane-wave PAW DFT in VASP 6.6.1, at 0 K with no vibrations. rev-vdW-DF2 relaxed the structures, and r²SCAN+rVV10, optB88-vdW and BEEF-vdW are single points on those. Each member's value is that of its density nearest to close packing, of up to three, leaving out any so crowded that a sparser layer is over 0.1 eV lower per molecule and lower even per area, and if possible any with an unbound molecule. Its note gives that density, which also moves its values. These calculations missed our marks against measured monolayers, as their changes of work function are off by 69 to 87%, mostly too negative, and their energies are unchecked. A second, harder search of 55 random layers found a packing over 0.1 eV lower for 3 of them, by up to 0.3 eV (16%). It moved their changes of work function, which depend strongly on the packing, by about 0.14 eV (12%) on average, and by up to 1.6 eV."], "members": [{"member": "Ge(100)-(2×1), with one H on each dimer atom", "note": "At 3.13 molecules per nm².", "rev-vdW-DF2": -1.62, "r²SCAN+rVV10": -1.73, "optB88-vdW": -1.77, "BEEF-vdW": -1.35}, {"member": "Ge(111), with one H on each top Ge atom", "note": "At 3.61 molecules per nm².", "rev-vdW-DF2": -1.58, "r²SCAN+rVV10": -1.69, "optB88-vdW": -1.73, "BEEF-vdW": -1.33}], "agreement": {"margin": 0.1, "all methods": {"on_each_member's_sign": {"agree": 2, "disagree": 0}, "on_each_pair's_order": {"agree": 0, "disagree": 0, "too_close_to_tell": 1}}, "r²SCAN+rVV10 against rev-vdW-DF2": {"on_each_member's_sign": {"agree": 2, "disagree": 0}, "on_each_pair's_order": {"agree": 0, "disagree": 0, "too_close_to_tell": 1}, "mean_difference": -0.11, "mean_absolute_difference_as_percent_of_the_mean_size": 6.9, "mean_absolute_difference_in_changes_between_members_as_percent_of_their_mean_size": null}, "optB88-vdW against rev-vdW-DF2": {"on_each_member's_sign": {"agree": 2, "disagree": 0}, "on_each_pair's_order": {"agree": 0, "disagree": 0, "too_close_to_tell": 1}, "mean_difference": -0.15, "mean_absolute_difference_as_percent_of_the_mean_size": 9.4, "mean_absolute_difference_in_changes_between_members_as_percent_of_their_mean_size": null}, "BEEF-vdW against rev-vdW-DF2": {"on_each_member's_sign": {"agree": 2, "disagree": 0}, "on_each_pair's_order": {"agree": 0, "disagree": 0, "too_close_to_tell": 1}, "mean_difference": 0.26, "mean_absolute_difference_as_percent_of_the_mean_size": 16.2, "mean_absolute_difference_in_changes_between_members_as_percent_of_their_mean_size": null}}}, {"quantity": "the change of work function, in eV", "methods_and_checks": ["Plane-wave PAW DFT in VASP 6.6.1, at 0 K with no vibrations. rev-vdW-DF2 relaxed the structures, and r²SCAN+rVV10, optB88-vdW and BEEF-vdW are single points on those. Each member's value is that of its density nearest to close packing, of up to three, leaving out any so crowded that a sparser layer is over 0.1 eV lower per molecule and lower even per area, and if possible any with an unbound molecule. Its note gives that density, which also moves its values. These calculations missed our marks against measured monolayers, as their changes of work function are off by 69 to 87%, mostly too negative, and their energies are unchecked. A second, harder search of 55 random layers found a packing over 0.1 eV lower for 3 of them, by up to 0.3 eV (16%). It moved their changes of work function, which depend strongly on the packing, by about 0.14 eV (12%) on average, and by up to 1.6 eV."], "members": [{"member": "Ge(100)-(2×1), with one H on each dimer atom", "note": "At 3.13 molecules per nm².", "rev-vdW-DF2": -0.65, "r²SCAN+rVV10": -0.65, "optB88-vdW": -0.66, "BEEF-vdW": -0.67}, {"member": "Ge(111), with one H on each top Ge atom", "note": "At 3.61 molecules per nm².", "rev-vdW-DF2": -0.7, "r²SCAN+rVV10": -0.7, "optB88-vdW": -0.71, "BEEF-vdW": -0.71}], "agreement": {"margin": 0.3, "all methods": {"on_each_member's_sign": {"agree": 2, "disagree": 0}, "on_each_pair's_order": {"agree": 0, "disagree": 0, "too_close_to_tell": 1}}, "r²SCAN+rVV10 against rev-vdW-DF2": {"on_each_member's_sign": {"agree": 2, "disagree": 0}, "on_each_pair's_order": {"agree": 0, "disagree": 0, "too_close_to_tell": 1}, "mean_difference": 0.0, "mean_absolute_difference_as_percent_of_the_mean_size": 0.0, "mean_absolute_difference_in_changes_between_members_as_percent_of_their_mean_size": null}, "optB88-vdW against rev-vdW-DF2": {"on_each_member's_sign": {"agree": 2, "disagree": 0}, "on_each_pair's_order": {"agree": 0, "disagree": 0, "too_close_to_tell": 1}, "mean_difference": -0.01, "mean_absolute_difference_as_percent_of_the_mean_size": 1.5, "mean_absolute_difference_in_changes_between_members_as_percent_of_their_mean_size": null}, "BEEF-vdW against rev-vdW-DF2": {"on_each_member's_sign": {"agree": 2, "disagree": 0}, "on_each_pair's_order": {"agree": 0, "disagree": 0, "too_close_to_tell": 1}, "mean_difference": -0.015, "mean_absolute_difference_as_percent_of_the_mean_size": 2.2, "mean_absolute_difference_in_changes_between_members_as_percent_of_their_mean_size": null}}}]}